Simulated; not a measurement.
{"series": "Adsorption of the hydrogen halides on GaN(0001), with NH₂ on three in four of the top Ga atoms and NH₃ on the rest", "what_changes": "the halogen", "about": "These values are gathered from the members' own records, and the series may have further members that aren't given here. A pair of members is compared in the methods that have both. The methods disagree on it if two put it in opposite orders, each by more than any stated margin, and it's otherwise too close to tell if one is within that margin. Signs are counted likewise. A percentage is null where the mean size is within the margin. Agreement between methods doesn't show that they're right.", "quantities": [{"quantity": "adsorption energy, in eV", "methods_and_checks": ["Plane-wave PAW DFT, with one adsorbate in a periodic slab's cell. A learned potential proposed the poses, r²SCAN+rVV10 relaxed the best, and the other functionals took its lowest structure, which they relaxed again on metals and left as it was elsewhere, so another form may be lower in them. Each value is for the lowest structure found in which the adsorbate stays whole, counted from the clean slab and the free adsorbate, and is negative for binding. A member that reacted in every start, or in effect in its lowest structure, is missing. Reactions weren't searched for and no barrier was calculated, so a member with no remark on a lower product may be only metastable too. Members can also differ in their cell, as each one's coverage shows, and unlike surfaces in their slab's thickness and in how fully they're ended."], "members": [{"member": "HF", "note": "1.0 per nm²; hydrogen-bonded; the search also met a lower product of a reaction, at -1.44 eV in r²SCAN+rVV10; its class is unchecked against measurements", "r²SCAN+rVV10": -0.53, "rev-vdW-DF2": -0.45, "RPBE-D3": -0.42, "HSE06-D3": -0.46, "ωB97M-V": -0.36}, {"member": "HCl", "note": "1.0 per nm²; no bond to the surface; the search also met a lower product of a reaction, at -1.18 eV in r²SCAN+rVV10; its class is unchecked against measurements", "r²SCAN+rVV10": -0.16, "rev-vdW-DF2": -0.13, "RPBE-D3": -0.14, "HSE06-D3": -0.16, "ωB97M-V": -0.16}, {"member": "HBr", "note": "1.0 per nm²; no bond to the surface; the search also met a lower product of a reaction, at -1.34 eV in r²SCAN+rVV10; its class is unchecked against measurements", "r²SCAN+rVV10": -0.22, "rev-vdW-DF2": -0.18, "RPBE-D3": -0.21, "HSE06-D3": -0.23, "ωB97M-V": -0.21}], "agreement": {"margin": 0.05, "all methods": {"on_each_member's_sign": {"agree": 3, "disagree": 0}, "on_each_pair's_order": {"agree": 2, "disagree": 0, "too_close_to_tell": 1}}, "rev-vdW-DF2 against r²SCAN+rVV10": {"on_each_member's_sign": {"agree": 3, "disagree": 0}, "on_each_pair's_order": {"agree": 2, "disagree": 0, "too_close_to_tell": 1}, "mean_difference": 0.05, "mean_absolute_difference_as_percent_of_the_mean_size": 16.5, "mean_absolute_difference_in_changes_between_members_as_percent_of_their_mean_size": 13.5}, "RPBE-D3 against r²SCAN+rVV10": {"on_each_member's_sign": {"agree": 3, "disagree": 0}, "on_each_pair's_order": {"agree": 3, "disagree": 0}, "mean_difference": 0.0467, "mean_absolute_difference_as_percent_of_the_mean_size": 15.4, "mean_absolute_difference_in_changes_between_members_as_percent_of_their_mean_size": 27.0}, "HSE06-D3 against r²SCAN+rVV10": {"on_each_member's_sign": {"agree": 3, "disagree": 0}, "on_each_pair's_order": {"agree": 3, "disagree": 0}, "mean_difference": 0.02, "mean_absolute_difference_as_percent_of_the_mean_size": 8.8, "mean_absolute_difference_in_changes_between_members_as_percent_of_their_mean_size": 21.6}, "ωB97M-V against r²SCAN+rVV10": {"on_each_member's_sign": {"agree": 3, "disagree": 0}, "on_each_pair's_order": {"agree": 2, "disagree": 0, "too_close_to_tell": 1}, "mean_difference": 0.06, "mean_absolute_difference_as_percent_of_the_mean_size": 19.8, "mean_absolute_difference_in_changes_between_members_as_percent_of_their_mean_size": 45.9}}}]}